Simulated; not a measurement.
{"title": "Ordered monolayers of R–NH₂ (R = 1H,1H,2H,2H-perfluorodecyl) on bare Cu(100)", "method": "Plane-wave PAW DFT in VASP 6.6.1, at 0 K with no vibrations. rev-vdW-DF2 relaxed the structures, and r²SCAN+rVV10, optB88-vdW and BEEF-vdW are single points on those. The three vdW-DFs use VASP's recommended PAW datasets at 500 eV, and r²SCAN+rVV10 harder ones at 600 eV. The single points have real-space projectors, a dipole correction and on a metal a finer mesh of k-points than the relaxations. Smearing is Gaussian, of 0.15 eV on a metal and otherwise 0.03, and energies are extrapolated to none. At each density, rigid molecules with extended chains were packed from random starts, the learned potential PET-MAD-S with D3 relaxed and varied the best of those, and DFT relaxed the lowest few. The free molecule is the lowest of up to four conformers, with its chain extended.", "known_errors": "This kind of calculation missed our marks against measured monolayers, each of which was compared at its measured density, or else at the one with the lowest energy per molecule. For 33 layers the change of work function was off by 0.5 to 0.6 eV (69 to 87%, by the functional), mostly too negative, which is about as poor as guessing one value. Only 8 of those were measured from a clean face, and there rev-vdW-DF2 was off by 0.4 eV (56%). The tilts of 22 were off by 23° (109%), mostly too large. The thicknesses of 13 were off by 18%, and the densities of 18 by 19%, both mostly too small. The energies are unchecked. A second, harder search of 55 random layers found a packing over 0.1 eV lower for 3 of them, by up to 0.3 eV (16%). It moved their changes of work function, which depend strongly on the packing, by about 0.14 eV (12%) on average, and by up to 1.6 eV. Finer k-points moved 16 layers' energies by at most 0.02 eV (0.3% on average). The layer is a perfect crystal with at most three molecules in its cell, on a flat face. So small a cell can space the heads unevenly, which overstates a layer's crowding. A real layer has disordered chains, domains and pinholes, and may rebuild the face, as thiolates do on Cu, Ag and Au by binding adatoms. The search started from the stated form of the head, with acidic protons free to move, so another form may be lower. No barrier to forming the layer, or to its falling apart, was calculated. The energies leave out the entropy that a gas loses on binding, and any solvent, so they don't by themselves say which density forms. ", "face": {"name": "bare Cu(100)", "made": "The slab was cut from the bulk crystal, with 4 atomic layers. The lowest 2 are held at the bulk's places. It keeps the lattice constants of r²SCAN+rVV10, and was relaxed again in each layer's own cell."}, "molecule": {"formula": "C₁₀H₆F₁₇N", "smiles": "NCCC(F)(F)C(F)(F)C(F)(F)C(F)(F)C(F)(F)C(F)(F)C(F)(F)C(F)(F)F", "R": "1H,1H,2H,2H-perfluorodecyl"}, "equation": "R–NH₂ → RNH₂*", "notation": "* marks what is on the face, and a negative energy is downhill from the clean face and the gas. A tilt is from the face's normal, and the thickness runs from the clean face's highest atom to each molecule's highest, both other than H, and is averaged over the cell's molecules. The change of work function is that of the vacuum level over the face, against that under the slab.", "layers": [{"molecules_per_nm²": 3.16, "area_per_molecule_Å²": 31.7, "molecules_in_the_cell": 1, "k_points": "7×7", "energy_of_the_equation_per_molecule_eV": {"rev-vdW-DF2": -1.43, "r²SCAN+rVV10": -1.82, "optB88-vdW": -1.98, "BEEF-vdW": -1.24}, "energy_per_area_in_rev-vdW-DF2_eV_per_nm²": -4.5, "change_of_work_function_eV": {"rev-vdW-DF2": -0.79, "r²SCAN+rVV10": -0.82, "optB88-vdW": -0.83, "BEEF-vdW": -0.71}, "work_function_of_the_clean_slab_eV": {"rev-vdW-DF2": 4.81, "r²SCAN+rVV10": 4.66, "optB88-vdW": 4.85, "BEEF-vdW": 4.73}, "tilt_of_each_tail_degrees": [44], "thickness_Å": 12.4, "gauche_bonds_within_the_cell's_tails": 0, "each_molecule's_bonds_to_the_face_Å": ["N–Cu 2.13"], "packings_relaxed_with_the_potential": 72, "DFT's_other_packings_above_it_eV_per_molecule": [0.03, 0.03]}, {"molecules_per_nm²": 2.63, "area_per_molecule_Å²": 38.0, "molecules_in_the_cell": 1, "k_points": "6×8", "energy_of_the_equation_per_molecule_eV": {"rev-vdW-DF2": -1.48, "r²SCAN+rVV10": -1.82, "optB88-vdW": -1.96, "BEEF-vdW": -1.34}, "energy_per_area_in_rev-vdW-DF2_eV_per_nm²": -3.9, "change_of_work_function_eV": {"rev-vdW-DF2": -0.98, "r²SCAN+rVV10": -1.01, "optB88-vdW": -0.99, "BEEF-vdW": -0.89}, "work_function_of_the_clean_slab_eV": {"rev-vdW-DF2": 4.81, "r²SCAN+rVV10": 4.67, "optB88-vdW": 4.85, "BEEF-vdW": 4.74}, "tilt_of_each_tail_degrees": [51], "thickness_Å": 11.1, "gauche_bonds_within_the_cell's_tails": 0, "each_molecule's_bonds_to_the_face_Å": ["N–Cu 2.11"], "packings_relaxed_with_the_potential": 78, "DFT's_other_packings_above_it_eV_per_molecule": [0.01, 0.11]}, {"molecules_per_nm²": 2.25, "area_per_molecule_Å²": 44.4, "molecules_in_the_cell": 1, "k_points": "5×7", "energy_of_the_equation_per_molecule_eV": {"rev-vdW-DF2": -1.49, "r²SCAN+rVV10": -1.84, "optB88-vdW": -1.96, "BEEF-vdW": -1.33}, "energy_per_area_in_rev-vdW-DF2_eV_per_nm²": -3.3, "change_of_work_function_eV": {"rev-vdW-DF2": -0.98, "r²SCAN+rVV10": -1.01, "optB88-vdW": -0.98, "BEEF-vdW": -0.9}, "work_function_of_the_clean_slab_eV": {"rev-vdW-DF2": 4.81, "r²SCAN+rVV10": 4.65, "optB88-vdW": 4.85, "BEEF-vdW": 4.73}, "tilt_of_each_tail_degrees": [59], "thickness_Å": 9.8, "gauche_bonds_within_the_cell's_tails": 0, "each_molecule's_bonds_to_the_face_Å": ["N–Cu 2.12"], "packings_relaxed_with_the_potential": 78, "DFT's_other_packings_above_it_eV_per_molecule": [0.01, 0.07]}], "between_the_densities": {"molecules_per_nm²_with_the_lowest_energy_per_molecule": {"rev-vdW-DF2": 2.25, "r²SCAN+rVV10": 2.25, "optB88-vdW": 3.16, "BEEF-vdW": 2.63}, "one_density_is_within_0.05_eV_of_the_lowest_in_every_method": true, "energy_of_each_added_molecule_eV": {"from 2.25 to 2.63 per nm²": {"rev-vdW-DF2": -1.5, "r²SCAN+rVV10": -1.7, "optB88-vdW": -2.0, "BEEF-vdW": -1.4}, "from 2.63 to 3.16 per nm²": {"rev-vdW-DF2": -1.2, "r²SCAN+rVV10": -1.8, "optB88-vdW": -2.0, "BEEF-vdW": -0.8}}, "note": "An added molecule's energy is a small difference between two layers, which magnifies their errors several times."}, "structure_of_one_layer": {"molecules_per_nm²": 3.16, "cell_Å": [[-5.035, 2.518, 0.0], [-2.518, -5.035, 0.0], [0.0, 0.0, 42.0]], "atoms_Å": ["Cu -3.78 -1.26 1.00 held", "Cu -2.52 0.00 2.78 held", "Cu -3.77 -3.78 4.58", "Cu -2.56 -2.51 6.39", "Cu -3.78 1.26 1.00 held", "Cu -5.04 -2.52 2.78 held", "Cu -3.79 -1.24 4.63", "Cu -2.47 -0.00 6.38", "Cu -1.26 -1.26 1.00 held", "Cu 0.00 0.00 2.78 held", "Cu -6.28 -1.24 4.62", "Cu -5.05 0.03 6.56", "Cu -3.78 -3.78 1.00 held", "Cu -2.52 -2.52 2.78 held", "Cu -1.25 -1.28 4.63", "Cu 0.01 0.04 6.40", "Cu -6.29 -1.26 1.00 held", "Cu -5.04 0.00 2.78 held", "Cu -3.80 1.25 4.63", "Cu -5.04 -2.56 6.35", "N -7.52 -5.42 8.65", "C -6.35 -5.01 9.46", "C -6.42 -3.55 9.89", "C -7.30 -3.34 11.10", "F -6.93 -4.20 12.11", "F -8.63 -3.63 10.80", "C -7.26 -1.89 11.68", "F -5.94 -1.55 11.82", "F -7.82 -1.06 10.73", "C -7.99 -1.66 13.05", "F -9.31 -1.95 12.86", "F -7.46 -2.52 13.96", "C -7.87 -0.21 13.64", "F -6.55 0.08 13.80", "F -8.42 0.67 12.74", "C -8.58 -0.02 15.03", "F -8.04 -0.89 15.92", "F -9.91 -0.30 14.87", "C -8.46 1.43 15.63", "F -9.05 2.31 14.76", "F -7.14 1.74 15.75", "C -9.13 1.61 17.04", "F -10.46 1.31 16.95", "F -8.53 0.76 17.93", "C -9.02 3.05 17.64", "F -9.60 3.96 16.83", "F -9.66 3.06 18.83", "F -7.73 3.39 17.84", "H -8.40 -5.14 9.11", "H -7.53 -6.44 8.58", "H -5.45 -5.14 8.82", "H -6.21 -5.66 10.35", "H -5.40 -3.21 10.16", "H -6.79 -2.92 9.05"]}, "run_times": ["rev-vdW-DF2 relaxation of a molecule in VASP, with the learned potential PET-MAD-S choosing the steps, 2 runs (34 atoms): 573 to 950 s each on 32 vCPUs (AMD EPYC, Intel Xeon).", "single points of a molecule in VASP, in rev-vdW-DF2, optB88-vdW, BEEF-vdW (34 atoms): 1,063 s on 32 vCPUs (AMD EPYC).", "single points of a molecule in VASP, in r²SCAN+rVV10 (34 atoms): 461 s on 32 vCPUs (AMD EPYC).", "search over packings with the learned potential PET-MAD-S and D3, 3 runs (54 to 62 atoms): 398 to 434 s each on 16 vCPUs (AMD EPYC).", "rev-vdW-DF2 relaxation in VASP, with the learned potential PET-MAD-S choosing the steps, 9 runs (54 to 62 atoms): 2,241 to 4,889 s each on 32 vCPUs (AMD EPYC, Intel Xeon).", "rev-vdW-DF2 relaxation in VASP, with the learned potential PET-MAD-S choosing the steps, 8 runs (20 to 28 atoms): 790 to 1,261 s each on 16 vCPUs (AMD EPYC, Intel Xeon).", "single points in VASP, in rev-vdW-DF2, optB88-vdW, BEEF-vdW, 5 runs (54 to 62 atoms): 1,272 to 3,351 s each on 32 vCPUs (AMD EPYC).", "single points in VASP, in r²SCAN+rVV10, 6 runs (20 to 62 atoms): 1,169 to 3,331 s each on 32 vCPUs (AMD EPYC).", "single points in VASP, in rev-vdW-DF2, with spin, 3 runs (54 to 62 atoms): 680 to 979 s each on 32 vCPUs (AMD EPYC).", "single points in VASP, in rev-vdW-DF2, optB88-vdW, BEEF-vdW, 5 runs (20 to 28 atoms): 1,850 to 3,176 s each on 16 vCPUs (AMD EPYC, Intel Xeon)."]}